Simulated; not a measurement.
{"material": "Fm-3m LaSb(100) on P-3m1 SnS₂(0001)", "family": "metals on semiconductors and insulators", "design": {"substrate": "SnS2", "film": "LaSb", "fit": 1}, "method": "One abrupt interface between two stoichiometric slabs in vacuum, at 0 K, with the film strained to the substrate. Indices are on the axes of each space group's standard setting. Each crystal was relaxed beforehand in r²SCAN+rVV10 in VASP. The learned potential PET-MAD ranked its faces and endings, and with D3 chose the arrangement, and but for magnetic metals and some other magnets set the film's thinning and inner displacements and each slab's far face, which DFT holds as they are. r²SCAN+rVV10 in our DFT code (PAW, 480 eV, dipole correction) relaxed up to 6 Å on each side of the interface, and the same atoms of each slab alone, for up to three pairs of endings. The values are those of the pair with the highest work of separation less the cost of its two cuts, which is the potential's less what the bare slabs gain in DFT. Band edges are those of the unstrained bulk crystals in HSE06, plus any spin–orbit shift from r²SCAN in VASP, lined up by the atoms' potentials in each slab's middle, and followed to the interface along any field there.", "check_against_measurements": {"summary": "The barriers were compared with published measurements on 249 pairs, whatever face was measured and with a pair's two barriers related by its measured gap, and were 0.45 eV off for electrons and 0.53 for holes (root mean square), with the largest misses on wide gaps. Their differences between two substrates under one metal beat predicting none, though for electrons only narrowly without the gaps of over 5 eV, but those between two metals on one substrate didn't: they were 0.44 eV off against 0.38, though 70% of those measured at 0.2 eV or more had the right sign. The works were compared with those of 62 pairs, mostly from liquid drops on ceramics or glass and then raised by 28% (the median by which the solid metals' calculated surface energies exceed their liquids' measured surface tensions), and were 0.76 J/m² too high on average, most of all on nitrides, SiC and diamond, and their differences were worse than predicting none (1.04 against 0.54 J/m²). The dipole is unchecked. Where two metals' barriers were calculated to differ by 0.65 eV or more, the measured difference was typically a third of that, so a ranking of metals is the calculation's, and may not hold in real contacts. The 25 electron barriers that were calculated at 0.6 eV or less, with 1.5 eV or more for holes, were 0.5 eV too low on average. About a fifth of the library was added after this comparison: most of its magnets, ordered alloys and semimetals, every crystal of over 24 atoms, and those with Pr, Nd or a noble gas. Eleven electron barriers with those metals, seven of them Cr's, were then 0.77 eV off, or 0.43 without Cr on BN, which was 2.2 eV too low. Three more were stopped unfinished.", "properties": {"electron barrier": {"bar": "missed, with an error in a change of substrate of 0.63 eV, against a bar of 0.40 and 1.31 for predicting no change", "least_change_taken_as_resolved": "0.65 eV"}, "hole barrier": {"bar": "missed, with an error in a change of substrate of 0.80 eV, against a bar of 0.40 and 1.71 for predicting no change", "least_change_taken_as_resolved": "0.8 eV"}}, "failed": {"a barrier's change between two metals on one substrate": "an error of 0.44 eV, against a bar of 0.40 and 0.38 for predicting no change", "work of separation": "an error in a change of 1.04 J/m², against a bar of 0.45 and 0.54 for predicting no change"}}, "known_limit": "Against measurements of liquid metals on crystals with a gap, this method's works of separation did worse than predicting no change. They are those of ideal, clean faces, and can be many times the measured ones, above all on diamond, SiC and nitrides.", "warnings": ["Nothing tests how far the two crystals would react in time, or whether this interface could be grown. Other faces, endings or oxygen contents can give very different values."], "caution": "Some of these results are doubtful; see the notes after them.", "substrate": {"formula": "SnS2", "space_group": "P-3m1", "lattice_lengths_A": [3.664, 3.664, 5.928], "face": "(0001)", "cells_in_the_ending": 1, "outer_planes_before_relaxing": "S, Sn at 1.5 Å, S at 2.9 Å", "on_the_relaxed_bare_face": "each element's outermost atom lies at a depth of 0.0 Å for S and 1.5 Å for Sn", "hse06_gap_eV": 2.28, "r2scan_rvv10_gap_without_spin_orbit_coupling_eV": 1.69, "spin_orbit_coupling_included": true, "bare_ionisation_energy_eV": 7.31, "bare_electron_affinity_eV": 5.03}, "film": {"formula": "LaSb", "space_group": "Fm-3m", "lattice_lengths_A": [6.539, 6.539, 6.539], "face": "(100)", "cells_in_the_ending": 1, "outer_planes_before_relaxing": "LaSb, LaSb at 3.3 Å", "on_the_relaxed_bare_face": "each element's outermost atom lies at a depth of 0.0 Å for Sb and 0.1 Å for La", "note": "The lattice lengths are the unstrained crystal's, and the bare levels the strained film's.", "bare_work_function_eV": 3.85}, "fit": "5 cells of LaSb(100) on 9 of SnS₂(0001), with [001] along [1-100], in 104.6 Å² and 148 atoms; the film is strained by +0.9% and −2.9% in the plane and +0.5% along its normal", "values": {"electron_barrier_eV": 0.22, "hole_barrier_eV": 2.07, "work_of_separation_J_per_m2": 0.61, "shortest_distance_across_A": 2.96, "interface_dipole_eV": -1.39}, "standard_errors": {"electron_barrier_eV": 0.2, "hole_barrier_eV": 0.2, "interface_dipole_eV": 0.2}, "definitions": {"electron_barrier_eV": "The substrate's conduction edge less the Fermi level.", "hole_barrier_eV": "The Fermi level less the substrate's valence edge.", "work_of_separation_J_per_m2": "The energy to part the interface into two relaxed slabs, with the film still strained.", "shortest_distance_across_A": "The shortest distance between an atom of the substrate and one of the film.", "interface_dipole_eV": "How far joining raises the film's levels against the substrate's, from where a common vacuum level puts them.", "standard_errors": "Rough allowances for tied endings, a field in a slab, charge in r²SCAN's bands or a semimetal's gap on the k-mesh. They aren't statistical, and leave out the method's own error."}, "search": ["the learned potential PET-MAD, with D3's dispersion, relaxed 32 placings, and has a work of separation of 0.81 J/m² for this one", "SnS₂ ends, before relaxing and in one cell of its face, in S, Sn at 1.5 Å, S at 2.9 Å", "LaSb ends, before relaxing and in one cell of its face, in LaSb, LaSb at 3.3 Å"], "other_endings": [], "bonding": "shortest distance across 2.96 Å (La–S, the film's atom first); contacts within 1.17 times their covalent radii and 0.7 Å of both atoms' shortest: La–S 10.5 per nm² at 2.96–3.44 Å", "structure": {"cell_A": [[0.0, 6.346, 0.0], [-16.488, -3.173, 0.0], [0.0, 0.0, 48.0]], "symbols": "S Sn S S Sn S S Sn S S Sn S S Sn S S Sn S S Sn S S Sn S S Sn S S Sn S S Sn S S Sn S S Sn S S Sn S S Sn S S Sn S S Sn S S Sn S S Sn S S Sn S S Sn S S Sn S S Sn S S Sn S S Sn S S Sn S S Sn S S Sn S S Sn S S Sn S S Sn S S Sn S S Sn S S Sn S S Sn S S Sn S La Sb La Sb La Sb La Sb La Sb La Sb La Sb La Sb La Sb La Sb La Sb La Sb La Sb La Sb La Sb La Sb La Sb La Sb La Sb La Sb", "substrate_atoms": 108, "positions_from_the_learned_potential_A": [[-12.82, 1.06, 7.34], [-14.65, 0.0, 8.8], [-14.66, 2.12, 10.26], [-12.82, 1.06, 13.26], [-14.66, 0.0, 14.73], [-14.66, 2.12, 16.19], [-12.82, 1.06, 19.19], [-14.66, 0.0, 20.65], [-14.66, 2.12, 22.12], [-12.79, 1.02, 25.05], [-14.69, -0.02, 26.43], [-14.65, 1.98, 28.03], [-9.16, 1.06, 7.34], [-10.99, 0.0, 8.8], [-10.99, 2.12, 10.26], [-9.16, 1.06, 13.26], [-10.99, 0.0, 14.73], [-10.99, 2.12, 16.19], [-9.16, 1.06, 19.19], [-10.99, 0.0, 20.65], [-10.99, 2.12, 22.12], [-9.17, 1.08, 25.06], [-10.98, -0.03, 26.5], [-10.95, 2.13, 28.1], [-10.99, -2.11, 7.34], [-12.82, 3.18, 8.8], [-12.82, -1.05, 10.26], [-10.99, -2.12, 13.26], [-12.82, 3.17, 14.73], [-12.82, -1.06, 16.19], [-10.99, -2.12, 19.19], [-12.82, 3.17, 20.65], [-12.82, -1.06, 22.12], [-10.95, 4.23, 25.05], [-12.79, 3.16, 26.44], [-12.83, -1.19, 28.03], [-5.49, 1.06, 7.34], [-7.33, 0.0, 8.8], [-7.33, 2.12, 10.26], [-5.5, 1.06, 13.26], [-7.33, 0.0, 14.73], [-7.33, 2.12, 16.19], [-5.5, 1.06, 19.19], [-7.33, 0.0, 20.65], [-7.33, 2.12, 22.12], [-5.5, 1.01, 25.04], [-7.35, -0.01, 26.48], [-7.34, 2.07, 28.1], [-7.33, 4.23, 7.34], [-9.16, 3.18, 8.8], [-9.16, -1.05, 10.26], [-7.33, 4.23, 13.26], [-9.16, 3.17, 14.73], [-9.16, -1.06, 16.19], [-7.33, 4.23, 19.19], [-9.16, 3.17, 20.65], [-9.16, -1.06, 22.12], [-7.38, 4.21, 25.05], [-9.15, 3.14, 26.54], [-9.18, -1.0, 28.06], [-1.83, 1.06, 7.34], [-3.66, 0.0, 8.8], [-3.66, 2.12, 10.26], [-1.83, 1.06, 13.26], [-3.66, 0.0, 14.73], [-3.66, 2.12, 16.19], [-1.83, 1.06, 19.19], [-3.66, 0.0, 20.65], [-3.66, 2.12, 22.12], [-1.82, 1.08, 25.06], [-3.64, -0.01, 26.48], [-3.65, 2.06, 28.1], [-3.66, 4.23, 7.34], [-5.49, 3.18, 8.8], [-5.5, -1.05, 10.26], [-3.66, 4.23, 13.26], [-5.5, 3.17, 14.73], [-5.5, 5.29, 16.19], [-3.66, 4.23, 19.19], [-5.5, 3.17, 20.65], [-5.5, 5.29, 22.12], [-3.61, 4.22, 25.05], [-5.5, 3.16, 26.39], [-5.5, 5.14, 28.0], [-14.65, -2.11, 7.34], [-16.49, -3.17, 8.8], [-0.0, 2.12, 10.26], [-14.66, -2.12, 13.26], [0.0, 0.0, 14.73], [0.0, 2.12, 16.19], [-14.66, -2.12, 19.19], [0.0, 0.0, 20.65], [0.0, 2.12, 22.12], [-14.68, -2.16, 25.04], [-0.0, 6.32, 26.5], [-0.04, 2.14, 28.1], [-16.49, 1.06, 7.34], [-1.83, 3.18, 8.8], [-1.83, 5.29, 10.26], [0.0, 4.23, 13.26], [-1.83, 3.17, 14.73], [-1.83, 5.29, 16.19], [0.0, 4.23, 19.19], [-1.83, 3.17, 20.65], [-1.83, 5.29, 22.12], [-0.04, 4.23, 25.05], [-1.83, 3.14, 26.54], [-1.8, 5.35, 28.06], [-15.38, -2.64, 40.49], [-15.38, 0.54, 40.66], [-15.38, 0.53, 37.36], [-15.39, -2.64, 37.33], [-15.38, -2.64, 34.08], [-15.38, 0.54, 34.08], [-15.4, 0.53, 30.55], [-15.37, -2.64, 30.95], [-5.49, 0.54, 40.49], [-5.49, 3.71, 40.66], [-5.49, 3.7, 37.36], [-5.49, 0.53, 37.33], [-5.48, 0.53, 34.07], [-5.49, 3.7, 34.08], [-5.49, 3.63, 30.51], [-5.49, 0.48, 30.93], [-2.19, 3.71, 40.49], [-2.19, 0.54, 40.66], [-2.19, 0.53, 37.36], [-2.2, 3.71, 37.33], [-2.19, 3.72, 34.09], [-2.19, 0.55, 34.08], [-2.17, 0.61, 30.54], [-2.21, 3.75, 30.98], [-12.09, 0.54, 40.49], [-12.09, 3.71, 40.66], [-12.08, 3.7, 37.36], [-12.09, 0.53, 37.33], [-12.08, 0.54, 34.08], [-12.08, 3.71, 34.08], [-12.06, 3.7, 30.55], [-12.1, 0.53, 30.95], [-8.79, 3.71, 40.49], [-8.79, 0.54, 40.66], [-8.78, 0.53, 37.36], [-8.79, 3.71, 37.33], [-8.78, 3.72, 34.09], [-8.79, 0.55, 34.08], [-8.8, 0.61, 30.54], [-8.77, 3.76, 30.98]], "relaxed_positions_A": [[-12.82, 1.06, 7.34], [-14.65, 0.0, 8.8], [-14.66, 2.12, 10.26], [-12.82, 1.06, 13.26], [-14.66, 0.0, 14.73], [-14.66, 2.12, 16.19], [-12.82, 1.06, 19.19], [-14.66, 0.0, 20.65], [-14.66, 2.12, 22.12], [-12.79, 1.03, 25.08], [-14.69, 0.0, 26.47], [-14.64, 2.01, 28.07], [-9.16, 1.06, 7.34], [-10.99, 0.0, 8.8], [-10.99, 2.12, 10.26], [-9.16, 1.06, 13.26], [-10.99, 0.0, 14.73], [-10.99, 2.12, 16.19], [-9.16, 1.06, 19.19], [-10.99, 0.0, 20.65], [-10.99, 2.12, 22.12], [-9.18, 1.11, 25.12], [-10.99, -0.01, 26.57], [-10.99, 2.16, 28.14], [-10.99, -2.11, 7.34], [-12.82, 3.18, 8.8], [-12.82, -1.05, 10.26], [-10.99, -2.12, 13.26], [-12.82, 3.17, 14.73], [-12.82, -1.06, 16.19], [-10.99, -2.12, 19.19], [-12.82, 3.17, 20.65], [-12.82, -1.06, 22.12], [-10.93, 4.25, 25.1], [-12.79, 3.18, 26.47], [-12.84, -1.16, 28.07], [-5.49, 1.06, 7.34], [-7.33, 0.0, 8.8], [-7.33, 2.12, 10.26], [-5.5, 1.06, 13.26], [-7.33, 0.0, 14.73], [-7.33, 2.12, 16.19], [-5.5, 1.06, 19.19], [-7.33, 0.0, 20.65], [-7.33, 2.12, 22.12], [-5.5, 1.04, 25.09], [-7.35, 0.01, 26.56], [-7.36, 2.07, 28.18], [-7.33, 4.23, 7.34], [-9.16, 3.18, 8.8], [-9.16, -1.05, 10.26], [-7.33, 4.23, 13.26], [-9.16, 3.17, 14.73], [-9.16, -1.06, 16.19], [-7.33, 4.23, 19.19], [-9.16, 3.17, 20.65], [-9.16, -1.06, 22.12], [-7.39, 4.23, 25.11], [-9.16, 3.16, 26.64], [-9.2, -0.99, 28.12], [-1.83, 1.06, 7.34], [-3.66, 0.0, 8.8], [-3.66, 2.12, 10.26], [-1.83, 1.06, 13.26], [-3.66, 0.0, 14.73], [-3.66, 2.12, 16.19], [-1.83, 1.06, 19.19], [-3.66, 0.0, 20.65], [-3.66, 2.12, 22.12], [-1.81, 1.11, 25.12], [-3.64, 0.01, 26.56], [-3.63, 2.08, 28.18], [-3.66, 4.23, 7.34], [-5.49, 3.18, 8.8], [-5.5, -1.05, 10.26], [-3.66, 4.23, 13.26], [-5.5, 3.17, 14.73], [-5.5, 5.29, 16.19], [-3.66, 4.23, 19.19], [-5.5, 3.17, 20.65], [-5.5, 5.29, 22.12], [-3.59, 4.23, 25.11], [-5.49, 3.18, 26.45], [-5.5, 5.15, 28.08], [-14.65, -2.11, 7.34], [-16.49, -3.17, 8.8], [-0.0, 2.12, 10.26], [-14.66, -2.12, 13.26], [0.0, 0.0, 14.73], [0.0, 2.12, 16.19], [-14.66, -2.12, 19.19], [0.0, 0.0, 20.65], [0.0, 2.12, 22.12], [-14.69, -2.14, 25.07], [0.0, 6.34, 26.57], [-0.0, 2.16, 28.14], [-16.49, 1.06, 7.34], [-1.83, 3.18, 8.8], [-1.83, 5.29, 10.26], [0.0, 4.23, 13.26], [-1.83, 3.17, 14.73], [-1.83, 5.29, 16.19], [0.0, 4.23, 19.19], [-1.83, 3.17, 20.65], [-1.83, 5.29, 22.12], [-0.06, 4.25, 25.1], [-1.83, 3.16, 26.64], [-1.79, 5.35, 28.12], [-15.38, -2.66, 40.48], [-15.38, 0.51, 40.65], [-15.38, 0.51, 37.35], [-15.39, -2.66, 37.32], [-15.38, -2.67, 34.07], [-15.38, 0.5, 34.04], [-15.4, 0.51, 30.62], [-15.36, -2.67, 30.9], [-5.49, 0.51, 40.48], [-5.49, 3.69, 40.65], [-5.49, 3.68, 37.35], [-5.49, 0.51, 37.32], [-5.49, 0.49, 34.07], [-5.49, 3.66, 34.04], [-5.49, 3.61, 30.62], [-5.49, 0.44, 30.9], [-2.19, 3.69, 40.48], [-2.19, 0.51, 40.65], [-2.19, 0.51, 37.35], [-2.2, 3.68, 37.32], [-2.19, 3.69, 34.09], [-2.19, 0.52, 34.05], [-2.19, 0.57, 30.63], [-2.21, 3.72, 30.96], [-12.09, 0.51, 40.48], [-12.09, 3.69, 40.65], [-12.08, 3.68, 37.35], [-12.09, 0.51, 37.32], [-12.08, 0.5, 34.07], [-12.08, 3.68, 34.04], [-12.06, 3.68, 30.62], [-12.1, 0.5, 30.9], [-8.79, 3.69, 40.48], [-8.79, 0.51, 40.65], [-8.79, 0.51, 37.35], [-8.79, 3.68, 37.32], [-8.79, 3.69, 34.09], [-8.78, 0.52, 34.05], [-8.78, 0.57, 30.63], [-8.76, 3.72, 30.96]], "largest_force_eV_per_A": 0.029}, "notes_on_the_results": {"warnings": ["The Fermi level has reached r²SCAN's own conduction band, whose carriers hold it back, so the barriers are less sure. The edges are read just behind the relaxed atoms.", "LaSb has few states at its Fermi level, which its faces, strain or doping can therefore move, and it's calculated without spin–orbit coupling."]}, "run_times": ["structure search with the learned potential PET-MAD and D3 (148 atoms): 300 s on 16 vCPUs (AMD EPYC).", "r²SCAN+rVV10 potentials and edges of a bulk crystal in our DFT code (3 atoms): 4 s on 16 vCPUs (AMD EPYC).", "HSE06 band edges of a bulk crystal in our DFT code (3 atoms): 7 s on 16 vCPUs (Intel Xeon).", "r²SCAN+rVV10 relaxation of a slab in our DFT code, 3 runs (40 to 148 atoms): 44 to 803 s each on 16 vCPUs (Intel Xeon).", "r²SCAN+rVV10 single point of a slab in our DFT code, 2 runs (108 to 148 atoms): 111 to 457 s each on 60 vCPUs (AMD EPYC, Intel Xeon).", "r²SCAN+rVV10 single point of a slab in our DFT code (40 atoms): 61 s on 16 vCPUs (Intel Xeon)."]}